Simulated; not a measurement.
{"formula": "Fr2BaZn3F12", "space_group": "R-3m", "property": "band gap", "method": {"name": "HSE06, without phonons or spin–orbit coupling", "program": "dft", "known_error": "In our tests HSE06 and r²SCAN disagreed on which magnets are half-metals, as on Co₂MnSi and Co₂FeSi, and we have no test of one spin's gap against measurement."}, "notes": ["HSE06 exaggerates a metal's splitting of the spins, and can make a half-metal of one that really has no such gap, or no moments.", "The calculation keeps the crystal's symmetry, so it could miss a gap that needs orbitals or charges to order, or atoms to pair.", "The remaining notes are on the crystal's structure and ground state.", "Nearly all the compounds of Fr from which the hull is built are copies of like elements' compounds, so a missing competing phase is likelier than usual.", "Without a U, r²SCAN can turn an insulating oxide or halide with moments into a metal.", "r²SCAN can give a metal moments that are too large, or that the real one lacks, and can choose the wrong order."], "caution": "The crystal's structure or ground state is in some doubt; see the notes after the results.", "structure": {"cell": {"a": 7.621, "c": 18.004}, "sites": [["Fr", "6c", 0, 0, 0.3919], ["Ba", "3a", 0, 0, 0], ["Zn", "9d", 0.5, 0, 0.5], ["F", "18h", 0.1233, 0.8767, 0.1512], ["F", "18h", 0.1513, 0.8487, 0.7293]], "relaxed_in": "r²SCAN", "starting_structure": "a guess, made by putting other elements into another crystal's structure, with its cell estimated from like compounds, by learned potentials and a fit to DFT's volumes"}, "values": {"band_gap_eV": 0.0, "gap_of_one_spin_eV": 7.86, "sizes_of_the_largest_moments_within_atomic_spheres_μB": {"Zn": 0.21, "F": 0.15}}, "ground_state": {"method": "r²SCAN", "program": "dft", "energy_above_hull_meV_per_atom": 0, "band_gap_eV": 0.0, "band_gap_with_spin_orbit_eV": 0.0, "magnetic_order": "ferromagnetic", "kind_of_order_is_decided_in_this_method": false}, "notes_on_the_results": {"notes": ["It is a half-metal in HSE06: the majority spin has a gap of 7.86 eV, with the Fermi level about 1.1 eV above the gap's lower edge.", "In r²SCAN it is a half-metal too.", "The remaining notes are on the crystal's structure and ground state.", "The magnetic order is undecided, since the lowest states are too close to rank with confidence.", "The ground state's Fermi level lies about 0.3 eV below a gap of about 5.9 eV, with 2 holes between them for every 18 atoms."]}, "run_times": {"this_property": ["HSE06 single point with band energies (18 atoms, 3×3×3 k-mesh, bands at 7 k-points, spin-polarised): 84 s on 32 vCPUs (Intel Xeon)."]}}